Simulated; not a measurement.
{"material": "C2/m NbAs₂(20-1) on Pna2₁ BiInO₃(100)", "family": "metals on semiconductors and insulators", "design": {"substrate": "BiInO3", "film": "NbAs2", "fit": 1}, "method": "One abrupt interface between two stoichiometric slabs in vacuum, at 0 K, with the film strained to the substrate. Indices are on the axes of each space group's standard setting. Each crystal was relaxed beforehand in r²SCAN+rVV10 in VASP. The learned potential PET-MAD ranked its faces and endings, and with D3 chose the arrangement, and but for magnetic metals and some other magnets set the film's thinning and inner displacements and each slab's far face, which DFT holds as they are. r²SCAN+rVV10 in our DFT code (PAW, 480 eV, dipole correction) relaxed up to 6 Å on each side of the interface, and the same atoms of each slab alone, for up to three pairs of endings. The values are those of the pair with the highest work of separation less the cost of its two cuts, which is the potential's less what the bare slabs gain in DFT. Band edges are those of the unstrained bulk crystals in HSE06, plus any spin–orbit shift, lined up by the atoms' potentials in each slab's middle, and followed to the interface along any field there. The spin–orbit shifts of BiInO₃ are HSE06's own, on that build. They're how far the whole zone's edges move, against the mean potential, when the coupling is turned on.", "check_against_measurements": {"summary": "The barriers were compared with published measurements on 249 pairs, whatever face was measured and with a pair's two barriers related by its measured gap, and were 0.45 eV off for electrons and 0.53 for holes (root mean square), with the largest misses on wide gaps. Their differences between two substrates under one metal beat predicting none, though for electrons only narrowly without the gaps of over 5 eV, but those between two metals on one substrate didn't: they were 0.44 eV off against 0.38, though 70% of those measured at 0.2 eV or more had the right sign. The works were compared with those of 62 pairs, mostly from liquid drops on ceramics or glass and then raised by 28% (the median by which the solid metals' calculated surface energies exceed their liquids' measured surface tensions), and were 0.76 J/m² too high on average, most of all on nitrides, SiC and diamond, and their differences were worse than predicting none (1.04 against 0.54 J/m²). The dipole is unchecked. Where two metals' barriers were calculated to differ by 0.65 eV or more, the measured difference was typically a third of that, so a ranking of metals is the calculation's, and may not hold in real contacts. The 25 electron barriers that were calculated at 0.6 eV or less, with 1.5 eV or more for holes, were 0.5 eV too low on average. About a fifth of the library was added after this comparison: most of its magnets, ordered alloys and semimetals, every crystal of over 24 atoms, and those with Pr, Nd or a noble gas. Eleven electron barriers with those metals, seven of them Cr's, were then 0.77 eV off, or 0.43 without Cr on BN, which was 2.2 eV too low. Three more were stopped unfinished.", "properties": {"electron barrier": {"bar": "missed, with an error in a change of substrate of 0.63 eV, against a bar of 0.40 and 1.31 for predicting no change", "least_change_taken_as_resolved": "0.65 eV"}, "hole barrier": {"bar": "missed, with an error in a change of substrate of 0.80 eV, against a bar of 0.40 and 1.71 for predicting no change", "least_change_taken_as_resolved": "0.8 eV"}}, "failed": {"a barrier's change between two metals on one substrate": "an error of 0.44 eV, against a bar of 0.40 and 0.38 for predicting no change", "work of separation": "an error in a change of 1.04 J/m², against a bar of 0.45 and 0.54 for predicting no change"}}, "known_limit": "Against measurements of liquid metals on crystals with a gap, this method's works of separation did worse than predicting no change. They are those of ideal, clean faces, and can be many times the measured ones, above all on diamond, SiC and nitrides.", "warnings": ["Nothing tests how far the two crystals would react in time, or whether this interface could be grown. Other faces, endings or oxygen contents can give very different values."], "caution": "Some of these results are doubtful; see the notes after them.", "substrate": {"formula": "BiInO3", "space_group": "Pna2_1", "lattice_lengths_A": [5.972, 5.618, 8.322], "face": "(100)", "cells_in_the_ending": 1, "outer_planes_before_relaxing": "O₂, BiO at 0.9 Å, In₂O at 1.3 Å, Bi at 1.6 Å", "on_the_relaxed_bare_face": "each element's outermost atom lies at a depth of 0.0 Å for O, 0.5 Å for Bi and 1.1 Å for In", "hse06_gap_eV": 3.68, "r2scan_rvv10_gap_without_spin_orbit_coupling_eV": 3.42, "spin_orbit_coupling_included": true, "bare_ionisation_energy_eV": 6.92, "bare_electron_affinity_eV": 3.24}, "film": {"formula": "NbAs2", "space_group": "C2/m", "lattice_lengths_A": [9.362, 3.405, 7.82], "face": "(20-1)", "cells_in_the_ending": 1, "outer_planes_before_relaxing": "As₂, Nb at 0.8 Å, Nb at 1.9 Å, As₂ at 2.6 Å", "on_the_relaxed_bare_face": "each element's outermost atom lies at a depth of 0.0 Å for As and 0.8 Å for Nb", "note": "The lattice lengths are the unstrained crystal's, and the bare levels the strained film's.", "bare_work_function_eV": 5.13}, "fit": "4 cells of NbAs₂(20-1) on 2 of BiInO₃(100), with [1-32] along [001], in 93.5 Å² and 212 atoms; the film is strained by +3.5% and −3.2% in the plane and +0.4% along its normal", "values": {"electron_barrier_eV": 1.53, "hole_barrier_eV": 2.15, "work_of_separation_J_per_m2": 1.53, "shortest_distance_across_A": 1.8, "interface_dipole_eV": 0.36}, "standard_errors": {}, "definitions": {"electron_barrier_eV": "The substrate's conduction edge less the Fermi level.", "hole_barrier_eV": "The Fermi level less the substrate's valence edge.", "work_of_separation_J_per_m2": "The energy to part the interface into two relaxed slabs, with the film still strained.", "shortest_distance_across_A": "The shortest distance between an atom of the substrate and one of the film.", "interface_dipole_eV": "How far joining raises the film's levels against the substrate's, from where a common vacuum level puts them."}, "search": ["the learned potential PET-MAD, with D3's dispersion, relaxed 32 placings, and has a work of separation of 1.64 J/m² for this one", "BiInO₃ ends, before relaxing and in one cell of its face, in O₂, BiO at 0.9 Å, In₂O at 1.3 Å, Bi at 1.6 Å", "NbAs₂ ends, before relaxing and in one cell of its face, in As₂, Nb at 0.8 Å, Nb at 1.9 Å, As₂ at 2.6 Å"], "other_endings": [], "bonding": "shortest distance across 1.80 Å (As–O, the film's atom first); contacts within 1.17 times their covalent radii and 0.7 Å of both atoms' shortest: As–O 2.1 per nm² at 1.80–1.83 Å, Nb–O 3.2 per nm² at 2.11–2.48 Å, As–In 4.3 per nm² at 2.73–2.79 Å, As–Bi 2.1 per nm² at 2.81–2.90 Å", "structure": {"cell_A": [[0.0, 8.322, 0.0], [-11.237, 0.0, 0.0], [0.0, 0.0, 48.0]], "symbols": "O O Bi O In In O Bi O O O O Bi O In In O Bi O O O O Bi O In In O Bi O O O O Bi O In In O Bi O O O O Bi O In In O Bi O O O O Bi O In In O Bi O O O O Bi O In In O Bi O O O O Bi O In In O Bi O O O O Bi O In In O Bi O O O O Bi O In In O Bi O O O O Bi O In In O Bi O O O O Bi O In In O Bi O O O O Bi O In In O Bi O O O O Bi O In In O Bi O O As As Nb Nb As As As As Nb Nb As As As As Nb Nb As As As As Nb Nb As As As As Nb Nb As As As As Nb Nb As As As As Nb Nb As As As As Nb Nb As As As As Nb Nb As As As As Nb Nb As As As As Nb Nb As As As As Nb Nb As As", "substrate_atoms": 140, "positions_from_the_learned_potential_A": [[-1.79, 5.84, 7.3], [-1.68, 1.86, 7.37], [-2.58, 0.0, 7.84], [-4.89, 3.95, 8.0], [-0.06, 5.93, 8.43], [-5.59, 2.03, 8.5], [-0.64, 8.03, 8.69], [-2.77, 4.31, 8.49], [-3.75, 6.19, 9.27], [-3.82, 1.15, 9.39], [-1.1, 5.35, 10.19], [-0.85, 1.95, 10.45], [-0.04, 8.25, 11.0], [-3.49, 3.85, 10.99], [-2.84, 5.98, 11.31], [-2.84, 1.85, 11.27], [-2.18, 8.02, 11.58], [-5.62, 4.11, 11.71], [-4.72, 6.11, 12.31], [-4.52, 1.2, 12.54], [-1.72, 5.37, 13.07], [-1.91, 1.94, 13.32], [-2.8, 8.31, 13.95], [-4.98, 3.87, 14.02], [-0.0, 6.02, 14.3], [-5.62, 1.86, 14.3], [-0.64, 8.03, 14.58], [-2.82, 4.15, 14.65], [-3.71, 6.1, 15.28], [-3.9, 1.2, 15.53], [-1.09, 5.37, 16.06], [-0.9, 1.94, 16.31], [-0.01, 8.31, 16.94], [-3.45, 3.87, 17.01], [-2.81, 6.02, 17.28], [-2.81, 1.86, 17.29], [-2.17, 8.03, 17.56], [-5.61, 4.15, 17.64], [-4.72, 6.1, 18.27], [-4.52, 1.2, 18.51], [-1.72, 5.37, 19.04], [-1.91, 1.94, 19.29], [-2.8, 8.31, 19.92], [-4.98, 3.87, 19.99], [-0.0, 6.02, 20.27], [-5.62, 1.86, 20.27], [-0.64, 8.03, 20.55], [-2.82, 4.15, 20.62], [-3.71, 6.1, 21.25], [-3.9, 1.2, 21.5], [-1.09, 5.37, 22.03], [-0.84, 1.93, 22.29], [-11.2, 8.26, 22.86], [-3.39, 3.88, 23.0], [-2.77, 6.03, 23.25], [-2.75, 1.85, 23.19], [-2.11, 8.04, 23.52], [-5.55, 4.14, 23.59], [-4.65, 6.07, 24.26], [-4.48, 1.43, 24.4], [-1.7, 5.37, 25.06], [-1.77, 2.08, 25.2], [-2.8, 0.05, 25.88], [-5.03, 3.89, 25.93], [-0.05, 6.0, 26.32], [-5.66, 1.78, 26.23], [-0.83, 8.01, 26.96], [-2.83, 3.78, 26.42], [-3.76, 6.76, 27.22], [-3.7, 1.66, 27.25], [-7.4, 5.84, 7.3], [-7.3, 1.86, 7.37], [-8.2, 0.0, 7.84], [-10.5, 3.95, 8.0], [-5.67, 5.93, 8.43], [-11.21, 2.03, 8.5], [-6.26, 8.03, 8.69], [-8.38, 4.31, 8.49], [-9.36, 6.19, 9.27], [-9.44, 1.15, 9.39], [-6.72, 5.35, 10.19], [-6.47, 1.95, 10.45], [-5.66, 8.25, 11.0], [-9.11, 3.85, 10.99], [-8.46, 5.98, 11.31], [-8.46, 1.85, 11.27], [-7.8, 8.02, 11.58], [-0.0, 4.11, 11.71], [-10.34, 6.11, 12.31], [-10.14, 1.2, 12.54], [-7.33, 5.37, 13.07], [-7.53, 1.94, 13.32], [-8.42, 8.31, 13.95], [-10.59, 3.87, 14.02], [-5.62, 6.02, 14.3], [-11.23, 1.86, 14.3], [-6.26, 8.03, 14.58], [-8.43, 4.15, 14.65], [-9.32, 6.1, 15.28], [-9.52, 1.2, 15.53], [-6.71, 5.37, 16.06], [-6.52, 1.94, 16.31], [-5.63, 8.31, 16.94], [-9.07, 3.87, 17.01], [-8.43, 6.02, 17.28], [-8.43, 1.86, 17.29], [-7.78, 8.03, 17.56], [-11.23, 4.15, 17.64], [-10.34, 6.1, 18.27], [-10.14, 1.2, 18.51], [-7.33, 5.37, 19.04], [-7.53, 1.94, 19.29], [-8.42, 8.31, 19.92], [-10.59, 3.87, 19.99], [-5.62, 6.02, 20.27], [-11.23, 1.86, 20.27], [-6.26, 8.03, 20.55], [-8.43, 4.15, 20.62], [-9.32, 6.1, 21.25], [-9.52, 1.2, 21.5], [-6.71, 5.37, 22.03], [-6.54, 1.94, 22.29], [-5.63, 0.05, 22.99], [-9.11, 3.87, 23.0], [-8.43, 5.97, 23.23], [-8.47, 1.87, 23.23], [-7.89, 8.03, 23.44], [-0.02, 4.14, 23.65], [-10.33, 6.1, 24.33], [-10.16, 1.07, 24.53], [-7.34, 5.38, 25.02], [-7.62, 1.99, 25.24], [-8.33, 8.16, 25.68], [-10.49, 3.74, 25.88], [-5.59, 6.11, 26.24], [-11.17, 1.73, 26.33], [-6.13, 8.08, 25.73], [-8.42, 4.03, 26.47], [-9.35, 5.95, 27.3], [-9.39, 1.05, 27.33], [-3.91, 4.37, 40.7], [-1.63, 7.33, 40.6], [-4.14, 6.9, 39.95], [-0.28, 0.53, 38.84], [-2.85, 0.06, 38.23], [-3.27, 5.2, 38.03], [-5.71, 4.87, 36.13], [-3.32, 7.88, 35.92], [-3.09, 5.34, 35.32], [-2.03, 1.12, 34.19], [-1.81, 6.9, 33.59], [-5.02, 5.75, 33.4], [-1.9, 1.24, 31.43], [-2.22, 6.4, 31.26], [-4.84, 5.92, 30.73], [-0.97, 7.93, 29.42], [-3.56, 7.34, 28.97], [-4.03, 4.22, 28.93], [-6.72, 6.45, 40.7], [-4.44, 1.09, 40.6], [-6.95, 0.66, 39.95], [-3.09, 2.61, 38.84], [-5.66, 2.14, 38.23], [-6.07, 7.28, 38.03], [-8.52, 6.95, 36.13], [-6.13, 1.64, 35.92], [-5.9, 7.42, 35.32], [-4.84, 3.2, 34.19], [-4.62, 0.65, 33.59], [-7.84, 7.82, 33.37], [-4.66, 3.31, 31.49], [-5.04, 0.16, 31.25], [-7.62, 8.0, 30.6], [-3.77, 1.66, 29.45], [-6.36, 1.29, 28.81], [-6.71, 6.18, 28.73], [-9.53, 0.21, 40.7], [-7.25, 3.17, 40.6], [-9.76, 2.74, 39.95], [-5.9, 4.69, 38.84], [-8.47, 4.22, 38.23], [-8.88, 1.03, 38.03], [-0.1, 0.71, 36.13], [-8.94, 3.72, 35.92], [-8.71, 1.17, 35.32], [-7.65, 5.28, 34.19], [-7.43, 2.74, 33.59], [-10.64, 1.6, 33.43], [-7.46, 5.47, 31.49], [-7.91, 2.18, 31.34], [-10.54, 1.77, 30.78], [-6.59, 3.73, 29.69], [-9.16, 3.32, 29.23], [-9.64, 0.2, 28.93], [-1.1, 2.29, 40.7], [-10.06, 5.25, 40.6], [-1.33, 4.82, 39.95], [-8.71, 6.77, 38.84], [-0.04, 6.31, 38.23], [-0.46, 3.11, 38.03], [-2.91, 2.79, 36.13], [-0.51, 5.8, 35.92], [-0.28, 3.25, 35.32], [-10.46, 7.36, 34.19], [-10.24, 4.82, 33.59], [-2.21, 3.66, 33.39], [-10.31, 7.49, 31.41], [-10.7, 4.38, 31.24], [-2.04, 3.84, 30.67], [-9.4, 5.88, 29.41], [-0.77, 5.37, 28.84], [-1.12, 2.18, 28.78]], "relaxed_positions_A": [[-1.79, 5.84, 7.3], [-1.68, 1.86, 7.37], [-2.58, 0.0, 7.84], [-4.89, 3.95, 8.0], [-0.06, 5.93, 8.43], [-5.59, 2.03, 8.5], [-0.64, 8.03, 8.69], [-2.77, 4.31, 8.49], [-3.75, 6.19, 9.27], [-3.82, 1.15, 9.39], [-1.1, 5.35, 10.19], [-0.85, 1.95, 10.45], [-0.04, 8.25, 11.0], [-3.49, 3.85, 10.99], [-2.84, 5.98, 11.31], [-2.84, 1.85, 11.27], [-2.18, 8.02, 11.58], [-5.62, 4.11, 11.71], [-4.72, 6.11, 12.31], [-4.52, 1.2, 12.54], [-1.72, 5.37, 13.07], [-1.91, 1.94, 13.32], [-2.8, 8.31, 13.95], [-4.98, 3.87, 14.02], [-0.0, 6.02, 14.3], [-5.62, 1.86, 14.3], [-0.64, 8.03, 14.58], [-2.82, 4.15, 14.65], [-3.71, 6.1, 15.28], [-3.9, 1.2, 15.53], [-1.09, 5.37, 16.06], [-0.9, 1.94, 16.31], [-0.01, 8.31, 16.94], [-3.45, 3.87, 17.01], [-2.81, 6.02, 17.28], [-2.81, 1.86, 17.29], [-2.17, 8.03, 17.56], [-5.61, 4.15, 17.64], [-4.72, 6.1, 18.27], [-4.52, 1.2, 18.51], [-1.72, 5.37, 19.04], [-1.91, 1.94, 19.29], [-2.8, 8.31, 19.92], [-4.98, 3.87, 19.99], [-0.0, 6.02, 20.27], [-5.62, 1.86, 20.27], [-0.64, 8.03, 20.55], [-2.82, 4.15, 20.62], [-3.71, 6.1, 21.25], [-3.9, 1.2, 21.5], [-1.09, 5.37, 22.03], [-0.84, 1.93, 22.28], [-11.21, 8.27, 22.88], [-3.39, 3.89, 22.98], [-2.77, 6.05, 23.25], [-2.75, 1.86, 23.2], [-2.11, 8.06, 23.52], [-5.52, 4.15, 23.6], [-4.63, 6.07, 24.26], [-4.5, 1.47, 24.39], [-1.68, 5.38, 25.03], [-1.79, 2.05, 25.22], [-2.81, 0.07, 25.92], [-4.98, 3.91, 25.92], [-0.07, 6.02, 26.33], [-5.65, 1.81, 26.23], [-0.86, 8.02, 27.0], [-2.8, 3.8, 26.47], [-3.75, 6.78, 27.28], [-3.72, 1.67, 27.29], [-7.4, 5.84, 7.3], [-7.3, 1.86, 7.37], [-8.2, 0.0, 7.84], [-10.5, 3.95, 8.0], [-5.67, 5.93, 8.43], [-11.21, 2.03, 8.5], [-6.26, 8.03, 8.69], [-8.38, 4.31, 8.49], [-9.36, 6.19, 9.27], [-9.44, 1.15, 9.39], [-6.72, 5.35, 10.19], [-6.47, 1.95, 10.45], [-5.66, 8.25, 11.0], [-9.11, 3.85, 10.99], [-8.46, 5.98, 11.31], [-8.46, 1.85, 11.27], [-7.8, 8.02, 11.58], [-0.0, 4.11, 11.71], [-10.34, 6.11, 12.31], [-10.14, 1.2, 12.54], [-7.33, 5.37, 13.07], [-7.53, 1.94, 13.32], [-8.42, 8.31, 13.95], [-10.59, 3.87, 14.02], [-5.62, 6.02, 14.3], [-11.23, 1.86, 14.3], [-6.26, 8.03, 14.58], [-8.43, 4.15, 14.65], [-9.32, 6.1, 15.28], [-9.52, 1.2, 15.53], [-6.71, 5.37, 16.06], [-6.52, 1.94, 16.31], [-5.63, 8.31, 16.94], [-9.07, 3.87, 17.01], [-8.43, 6.02, 17.28], [-8.43, 1.86, 17.29], [-7.78, 8.03, 17.56], [-11.23, 4.15, 17.64], [-10.34, 6.1, 18.27], [-10.14, 1.2, 18.51], [-7.33, 5.37, 19.04], [-7.53, 1.94, 19.29], [-8.42, 8.31, 19.92], [-10.59, 3.87, 19.99], [-5.62, 6.02, 20.27], [-11.23, 1.86, 20.27], [-6.26, 8.03, 20.55], [-8.43, 4.15, 20.62], [-9.32, 6.1, 21.25], [-9.52, 1.2, 21.5], [-6.71, 5.37, 22.03], [-6.55, 1.95, 22.28], [-5.62, 0.07, 23.02], [-9.1, 3.88, 23.0], [-8.42, 5.98, 23.22], [-8.48, 1.87, 23.24], [-7.89, 8.05, 23.44], [-0.02, 4.17, 23.66], [-10.31, 6.1, 24.35], [-10.16, 1.07, 24.54], [-7.33, 5.47, 25.01], [-7.62, 1.95, 25.25], [-8.28, 8.14, 25.68], [-10.5, 3.74, 25.89], [-5.56, 6.1, 26.25], [-11.17, 1.73, 26.34], [-6.08, 8.09, 25.73], [-8.45, 4.06, 26.43], [-9.39, 5.92, 27.35], [-9.44, 0.92, 27.35], [-3.95, 4.32, 40.77], [-1.66, 7.28, 40.67], [-4.18, 6.84, 40.03], [-0.32, 0.47, 38.91], [-2.88, 0.01, 38.31], [-3.3, 5.14, 38.11], [-5.75, 4.81, 36.2], [-3.35, 7.83, 35.99], [-3.13, 5.28, 35.39], [-2.07, 1.06, 34.27], [-1.84, 6.84, 33.66], [-5.06, 5.7, 33.48], [-1.91, 1.22, 31.49], [-2.25, 6.36, 31.3], [-4.88, 5.87, 30.79], [-0.99, 7.91, 29.47], [-3.58, 7.32, 29.02], [-4.06, 4.22, 28.95], [-6.75, 6.4, 40.77], [-4.47, 1.03, 40.67], [-6.98, 0.6, 40.03], [-3.13, 2.56, 38.91], [-5.69, 2.09, 38.31], [-6.11, 7.22, 38.11], [-8.56, 6.89, 36.2], [-6.16, 1.58, 35.99], [-5.94, 7.36, 35.39], [-4.88, 3.14, 34.27], [-4.65, 0.6, 33.66], [-7.88, 7.77, 33.44], [-4.67, 3.29, 31.56], [-5.11, 0.13, 31.3], [-7.67, 7.98, 30.67], [-3.81, 1.63, 29.49], [-6.37, 1.26, 28.86], [-6.72, 6.17, 28.79], [-9.56, 0.15, 40.77], [-7.28, 3.11, 40.67], [-9.79, 2.68, 40.03], [-5.93, 4.64, 38.91], [-8.5, 4.17, 38.31], [-8.92, 0.98, 38.11], [-0.13, 0.65, 36.2], [-8.97, 3.66, 35.99], [-8.75, 1.12, 35.39], [-7.69, 5.22, 34.27], [-7.46, 2.68, 33.66], [-10.69, 1.53, 33.48], [-7.51, 5.44, 31.55], [-7.96, 2.19, 31.38], [-10.54, 1.74, 30.81], [-6.63, 3.71, 29.72], [-9.16, 3.27, 29.13], [-9.67, 0.15, 28.96], [-1.14, 2.23, 40.77], [-10.09, 5.2, 40.67], [-1.37, 4.76, 40.03], [-8.74, 6.72, 38.91], [-0.07, 6.25, 38.31], [-0.49, 3.06, 38.11], [-2.94, 2.73, 36.2], [-0.54, 5.74, 35.99], [-0.32, 3.2, 35.39], [-10.49, 7.3, 34.27], [-10.27, 4.76, 33.66], [-2.25, 3.61, 33.46], [-10.31, 7.47, 31.48], [-10.74, 4.33, 31.29], [-2.08, 3.8, 30.73], [-9.42, 5.83, 29.47], [-0.79, 5.33, 28.87], [-1.13, 2.17, 28.82]], "largest_force_eV_per_A": 0.063}, "notes_on_the_results": {"warnings": ["NbAs₂ has few states at its Fermi level, which its faces, strain or doping can therefore move, and it's calculated without spin–orbit coupling.", "The comparison with measurements had no search of the whole zone, and took every spin–orbit shift from r²SCAN, so it doesn't test how the edges of BiInO₃ are found here."]}, "run_times": ["structure search with the learned potential PET-MAD and D3 (212 atoms): 559 s on 16 vCPUs (AMD EPYC).", "r²SCAN+rVV10 potentials and edges of a bulk crystal in our DFT code (20 atoms): 10 s on 16 vCPUs (AMD EPYC).", "HSE06 band edges of a bulk crystal in our DFT code (20 atoms): 13 s on 60 vCPUs (AMD EPYC).", "r²SCAN+rVV10 relaxation of a slab in our DFT code, 3 runs (72 to 212 atoms): 110 to 1,176 s each on 16 vCPUs (Intel Xeon).", "r²SCAN+rVV10 single point of a slab in our DFT code, 2 runs (140 to 212 atoms): 124 to 519 s each on 60 vCPUs (AMD EPYC).", "r²SCAN+rVV10 single point of a slab in our DFT code (72 atoms): 217 s on 16 vCPUs (Intel Xeon).", "HSE06 band edges of BiInO₃, at listed points and over the zone, in our DFT code (20 atoms): 39 s on 16 vCPUs (Intel Xeon).", "HSE06 band edges of BiInO₃ over the zone, without and with spin–orbit coupling, each started from r²SCAN, in our DFT code (20 atoms): 426 s on 16 vCPUs (Intel Xeon)."]}